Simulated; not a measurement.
{"subject": "Diffusion of W along the Σ9 (114)[1-10] symmetric tilt boundary of Mo (bcc)", "series": ["Solutes and the host's own atoms diffusing along the Σ9 (114)[1-10] symmetric tilt boundary of Mo (bcc), in which the moving element changes", "Diffusion of W along grain boundaries of Mo (bcc), in which the boundary changes", "Diffusion of W along the Σ9 (114)[1-10] symmetric tilt boundary of metals, in which the host changes"], "method": "Plane-wave PAW r²SCAN, at a cutoff of 450 eV, with no spin–orbit coupling, zero-point energy, tunnelling or entropy. The periodic cell has 144 sites and one defect, 8.9 Å from its images. Its size is fixed, as are the atoms at its second boundary, 13.6 Å away. The perfect crystal's cell has 128 sites, and meshes that are about as dense. A learned potential proposed the defect's forms and the hops between them, some of several atoms at once, within about 4.5 Å of the boundary. An optimiser of ours then relaxed on r²SCAN's forces the forms that might be lowest, and the forms and saddles of the lowest routes, aiming at 0.03 eV/Å, on 5 k-points and with a Gaussian smearing of 0.25 eV. Those runs had no spin. It passed by those of the host's hops that the potential, corrected by the case's DFT results, put about 0.3 eV or more under their route's top. Hops in which atoms pass from site to site in a ring round the cell were left out. Each relaxed hop was traced from end to end, in steps that move no atom by more than about 1 Å, so a short one may have no points but its ends and its top. No frequencies were calculated. Each energy is a single point on 24 k-points, with a search for lower electronic states, extrapolated from a smearing of 0.15 eV. There the program solves a few k-points and interpolates to the rest, and the search's trials take a coarser mesh. The other methods are such single points on r²SCAN's deciding structures, on 24 k-points, scaled to their own volume of Mo: PBEsol (330 eV, lengths × 0.9932) and RPBE (330 eV, lengths × 1.008). Lengths, charges and moments are r²SCAN's. A route is a chain of hops that carries W on without end, at least partly along the named direction, and its migration barrier is its highest point over that defect's lowest form. A guest and its vacancy or extra atom travel together, within about half the cell's width, so routes on which they part are left out. Each activation energy counts from the lowest state in its own cell, so where the boundary binds the mover it can have a higher one than the crystal and still carry more. An activation energy adds the cost of forming that defect from the lowest state of W in the same cell, with the host's atoms taken from or given to the perfect crystal.", "known_errors": "In random cases without a gap, a second search, twice as hard and on another potential, changed the easiest direction's value by 0.03 eV on average (2% of the mean value), and by over 0.1 eV in 4 of 32, and the other direction's by 0.02 eV on average (1% of the mean value), and by over 0.1 eV in 3 of 32. In tests, mostly of metals' grain boundaries, a new search in a cell of about twice the area changed the easiest direction's value by 0.15 eV on average (8% of the mean value), and by over 0.1 eV in 7 of 12, and the other direction's by 0.13 eV on average (6% of the mean value), and by over 0.1 eV in 3 of 11. One ordered boundary or interface at 0 K isn't a real one, which is more disordered and has many routes.", "lab_check": "This sort missed its lab check, of activation energies in metals. Differences between guests in one metal were off by 0.41 eV, or 148% of their measured size. Differences between metals' self-diffusion were off by 0.50 eV, or 54% of their measured size. Most guests' measurements are of the triple product, which includes segregation, and were compared with the route's top over the guest in the perfect crystal. The median of three of our higher-energy boundaries stood for a polycrystal. Each was taken in its easiest direction, though a real polycrystal needs the harder ones too.", "clean_boundary": {"method": "r²SCAN", "crystal": "bcc", "sigma": 9, "disorientation_deg": 38.94, "energy_J_m2": 2.092, "excess_volume_A": 0.28, "work_of_separation_J_m2": 4.62, "roomiest_hole_radius_A": 2.16, "roomiest_hole_radius_in_the_bulk_A": 1.76, "repeat_in_coincidence_cells": 1, "found_by": "A search of 4,079 trials on interatomic potentials, ranked by the learned PET-MAD, varied the grains' slide, the boundary's number of atoms and its repeat, at the crystal's composition. r²SCAN relaxed the lowest candidates, and this is the lowest of those that ended soundly, or the simplest that ties with it."}, "in_the_perfect_crystal": [{"defect": "W on a site", "searched": {"PET-MAD": {"starts": 5, "forms": 1}, "r²SCAN": {"forms": 1}}, "forms": [{"form": "A", "W": {"neighbours_A": {"Mo": [2.73, 2.73, 2.73, 2.73, 2.73, 2.73, 2.73, 2.73, 3.15, 3.15, 3.15, 3.15, 3.15, 3.15]}, "next_atom_beyond_those_A": 4.46, "Voronoi_volume_A3": 15.7, "from_the_nearest_Mo_site_A": 0.0, "Bader_charge_e": -0.18}, "over_the_lowest_form_eV": {"r²SCAN": 0.0}}], "lowest_form_over_the_lowest_state_of_W_here_eV": {"r²SCAN": 0.0, "PBEsol": 0.0, "RPBE": 0.0}}, {"defect": "W in place of Mo, with one Mo vacancy", "searched": {"PET-MAD": {"starts": 25, "forms": 6, "paths": 16}, "r²SCAN": {"forms": 6, "paths": 1}}, "forms": [{"form": "A", "W": {"neighbours_A": {"Mo": [2.71, 2.71, 2.71, 2.71, 2.75, 2.75, 2.75, 2.75, 3.14, 3.14, 3.14, 3.14, 3.18]}, "next_atom_beyond_those_A": 4.41, "Voronoi_volume_A3": 15.9, "from_the_nearest_Mo_site_A": 0.03, "Bader_charge_e": -0.25}, "emptiest_Mo_site_before_it_was_emptied": {"neighbours_A": {"Mo": [2.73, 2.73, 2.73, 2.73, 2.73, 2.73, 2.73, 2.73, 3.15, 3.15, 3.15, 3.15, 3.15, 3.15]}, "next_atom_beyond_those_A": 4.46, "Voronoi_volume_A3": 15.6}, "nearest_atom_to_that_site_now_A": 2.71, "W_to_that_A": 3.12, "over_the_lowest_form_eV": {"r²SCAN": 0.0}}, {"form": "B", "W": {"neighbours_A": {"Mo": [2.7, 2.71, 2.71, 2.73, 2.73, 2.73, 2.73, 3.12, 3.13, 3.13, 3.16, 3.16, 3.16]}, "next_atom_beyond_those_A": 4.43, "Voronoi_volume_A3": 17.1, "from_the_nearest_Mo_site_A": 0.02, "Bader_charge_e": -0.12}, "emptiest_Mo_site_before_it_was_emptied": {"neighbours_A": {"Mo": [2.73, 2.73, 2.73, 2.73, 2.73, 2.73, 2.73, 2.73, 3.15, 3.15, 3.15, 3.15, 3.15, 3.15]}, "next_atom_beyond_those_A": 4.46, "Voronoi_volume_A3": 15.6}, "nearest_atom_to_that_site_now_A": 2.7, "W_to_that_A": 2.71, "over_the_lowest_form_eV": {"r²SCAN": 0.05}}], "lowest_form_over_the_lowest_state_of_W_here_eV": {"r²SCAN": 3.06, "PBEsol": 2.97, "RPBE": 2.76}, "main_hops": [{"hop": 1, "between_forms": ["B", "B"], "atoms_that_move_A": [["W", 2.69]], "W_at_the_top": {"neighbours_A": {"Mo": [2.67, 2.67, 2.67, 2.67, 2.67, 2.67]}, "next_atom_beyond_those_A": 3.37, "Voronoi_volume_A3": 19.4, "Bader_charge_e": -0.01}, "top_over_its_two_ends_eV": {"r²SCAN": [1.6, 1.6]}, "top_over_the_lowest_form_eV": {"r²SCAN": 1.65}}], "lowest_route_in_any_direction": {"hops_in_a_repeat": 5, "repeat_A": 2.74, "highest_hop": 1, "migration_barrier_eV": {"r²SCAN": 1.65, "PBEsol": 1.5, "RPBE": 1.45}}}, {"defect": "W as an interstitial, or on a site beside an interstitial Mo atom", "not_calculated": "The learned potential put this defect's forms, and any routes that it found, over 1 eV above another's."}], "at_the_boundary": [{"defect": "W on a site", "searched": {"PET-MAD": {"starts": 28, "forms": 13}, "r²SCAN": {"forms": 10}}, "forms": [{"form": "A", "W": {"height_A": 4.35, "neighbours_A": {"Mo": [2.7, 2.71, 2.72, 2.72, 2.72, 2.73, 2.74, 2.77, 3.07, 3.14, 3.14, 3.15, 3.15, 3.16]}, "next_atom_beyond_those_A": 4.41, "Voronoi_volume_A3": 15.5, "from_the_nearest_Mo_site_A": 0.0, "Bader_charge_e": -0.15}, "over_the_lowest_form_eV": {"r²SCAN": 0.0}}, {"form": "B", "W": {"height_A": 2.09, "neighbours_A": {"Mo": [2.62, 2.65, 2.72, 2.73, 2.73, 2.79, 2.85, 2.85, 3.12, 3.12, 3.16, 3.16, 3.16]}, "next_atom_beyond_those_A": 4.04, "Voronoi_volume_A3": 16.1, "from_the_nearest_Mo_site_A": 0.0, "Bader_charge_e": -0.18}, "over_the_lowest_form_eV": {"r²SCAN": 0.05}}, {"form": "C", "W": {"height_A": 0.08, "neighbours_A": {"Mo": [2.56, 2.61, 2.64, 2.68, 2.68, 2.68, 2.68, 2.96, 2.97, 3.05, 3.06]}, "next_atom_beyond_those_A": 4.22, "Voronoi_volume_A3": 15.2, "from_the_nearest_Mo_site_A": 0.01, "Bader_charge_e": -0.39}, "over_the_lowest_form_eV": {"r²SCAN": 0.06}}], "lowest_form_over_the_lowest_state_of_W_here_eV": {"r²SCAN": 0.0, "PBEsol": 0.0, "RPBE": 0.0}}, {"defect": "W in place of Mo, with one Mo vacancy", "searched": {"PET-MAD": {"starts": 284, "forms": 283, "paths": 358}, "r²SCAN": {"forms": 26, "paths": 9, "further_tops_looked_at": 4}}, "forms": [{"form": "A", "W": {"height_A": 4.3, "neighbours_A": {"Mo": [2.7, 2.71, 2.72, 2.72, 2.73, 2.73, 2.76, 2.76, 3.11, 3.13, 3.15, 3.15, 3.15, 3.17]}, "next_atom_beyond_those_A": 4.43, "Voronoi_volume_A3": 15.6, "from_the_nearest_Mo_site_A": 0.06, "Bader_charge_e": -0.14}, "emptiest_Mo_site_before_it_was_emptied": {"height_A": 0.08, "neighbours_A": {"Mo": [2.55, 2.6, 2.64, 2.67, 2.67, 2.67, 2.67, 2.96, 2.97, 3.07, 3.07]}, "next_atom_beyond_those_A": 4.21, "Voronoi_volume_A3": 15.1}, "nearest_atom_to_that_site_now_A": 2.17, "W_to_that_A": 5.02, "over_the_lowest_form_eV": {"r²SCAN": 0.0}}, {"form": "B", "W": {"height_A": 1.87, "neighbours_A": {"Mo": [2.66, 2.73, 2.73, 2.77, 2.8, 2.8, 2.9, 3.02, 3.03, 3.18, 3.18, 3.3, 3.4]}, "next_atom_beyond_those_A": 3.96, "Voronoi_volume_A3": 17.5, "from_the_nearest_Mo_site_A": 0.23, "Bader_charge_e": -0.11}, "emptiest_Mo_site_before_it_was_emptied": {"height_A": 0.08, "neighbours_A": {"Mo": [2.55, 2.6, 2.64, 2.67, 2.67, 2.67, 2.67, 2.96, 2.97, 3.07, 3.07]}, "next_atom_beyond_those_A": 4.21, "Voronoi_volume_A3": 15.1}, "nearest_atom_to_that_site_now_A": 2.16, "W_to_that_A": 2.4, "over_the_lowest_form_eV": {"r²SCAN": 0.05}}, {"form": "C", "W": {"height_A": 1.39, "neighbours_A": {"Mo": [2.62, 2.62, 2.63, 2.68, 2.68, 2.75, 2.76, 3.03, 3.11, 3.19, 3.24, 3.35]}, "next_atom_beyond_those_A": 4.12, "Voronoi_volume_A3": 16.6, "from_the_nearest_Mo_site_A": 0.1, "Bader_charge_e": -0.22}, "emptiest_Mo_site_before_it_was_emptied": {"height_A": 0.08, "neighbours_A": {"Mo": [2.55, 2.6, 2.64, 2.67, 2.67, 2.67, 2.67, 2.96, 2.97, 3.07, 3.07]}, "next_atom_beyond_those_A": 4.21, "Voronoi_volume_A3": 15.1}, "nearest_atom_to_that_site_now_A": 2.18, "W_to_that_A": 2.57, "over_the_lowest_form_eV": {"r²SCAN": 0.15}}, {"form": "D", "W": {"height_A": 0.27, "neighbours_A": {"Mo": [2.53, 2.56, 2.63, 2.65, 2.69, 2.74, 2.84, 3.0, 3.04, 3.09, 3.17]}, "next_atom_beyond_those_A": 3.92, "Voronoi_volume_A3": 16.0, "from_the_nearest_Mo_site_A": 0.25, "Bader_charge_e": -0.29}, "emptiest_Mo_site_before_it_was_emptied": {"height_A": 1.47, "neighbours_A": {"Mo": [2.63, 2.64, 2.67, 2.67, 2.68, 2.68, 2.73, 2.85, 3.07, 3.17, 3.17, 3.29, 3.29]}, "next_atom_beyond_those_A": 4.32, "Voronoi_volume_A3": 15.7}, "nearest_atom_to_that_site_now_A": 1.62, "W_to_that_A": 2.44, "host_atoms_well_off_their_sites": 1, "over_the_lowest_form_eV": {"r²SCAN": 0.2}}], "lowest_form_over_the_lowest_state_of_W_here_eV": {"r²SCAN": 1.67, "PBEsol": 1.63, "RPBE": 1.57}, "main_hops": [{"hop": 1, "between_forms": ["C", "one that isn't listed"], "atoms_that_move_A": [["Mo", 2.48], ["Mo", 1.41]], "Mo_at_the_top": {"height_A": 0.63, "neighbours_A": {"W": [2.43], "Mo": [2.47, 2.59, 2.62]}, "next_atom_beyond_those_A": 2.92, "Voronoi_volume_A3": 18.0, "Bader_charge_e": -0.09}, "top_over_the_lowest_form_eV": {"r²SCAN": 1.38}}, {"hop": 2, "between_forms": ["C", "D"], "atoms_that_move_A": [["W", 2.35], ["Mo", 1.24]], "W_at_the_top": {"height_A": 0.83, "neighbours_A": {"Mo": [2.43, 2.5, 2.62, 2.69, 2.8, 2.99]}, "next_atom_beyond_those_A": 3.15, "Voronoi_volume_A3": 17.7, "Bader_charge_e": -0.24}, "top_over_its_two_ends_eV": {"r²SCAN": [1.26, 1.21]}, "top_over_the_lowest_form_eV": {"r²SCAN": 1.41}}], "lowest_route_along_[1-10]": {"hops_in_a_repeat": 18, "repeat_A": {"[1-10]": 2.23, "[22-1]": 4.73}, "highest_hop": 2, "migration_barrier_eV": {"r²SCAN": 1.41, "PBEsol": 1.33, "RPBE": 1.3}}, "lowest_route_along_[22-1]": {"hops_in_a_repeat": 18, "repeat_A": {"[1-10]": 2.23, "[22-1]": 4.73}, "highest_hop": 2, "migration_barrier_eV": {"r²SCAN": 1.41, "PBEsol": 1.33, "RPBE": 1.3}}}, {"defect": "W as an interstitial, or on a site beside an interstitial Mo atom", "searched": {"PET-MAD": {"starts": 185, "forms": 87, "paths": 1447}, "r²SCAN": {"forms": 33, "paths": 8, "further_tops_looked_at": 25}}, "forms": [{"form": "A", "W": {"height_A": 2.92, "neighbours_A": {"Mo": [2.68, 2.69, 2.7, 2.7, 2.73, 2.74, 2.79, 2.93, 2.99, 3.11, 3.12, 3.12, 3.15, 3.18]}, "next_atom_beyond_those_A": 4.16, "Voronoi_volume_A3": 15.7, "from_the_nearest_Mo_site_A": 0.07, "Bader_charge_e": -0.13}, "Mo_atom_farthest_off_a_site": {"height_A": 0.49, "neighbours_A": {"Mo": [2.38, 2.49, 2.55, 2.68, 2.68, 2.85, 2.96, 2.97, 2.98, 3.09, 3.09]}, "next_atom_beyond_those_A": 3.67, "Voronoi_volume_A3": 15.3, "from_the_nearest_Mo_site_A": 1.41}, "W_to_that_A": 4.16, "host_atoms_well_off_their_sites": 2, "over_the_lowest_form_eV": {"r²SCAN": 0.0}}, {"form": "B", "W": {"height_A": 3.43, "neighbours_A": {"Mo": [2.62, 2.67, 2.7, 2.71, 2.73, 2.74, 2.74, 2.78, 3.11, 3.11, 3.12, 3.18, 3.26]}, "next_atom_beyond_those_A": 4.06, "Voronoi_volume_A3": 15.7, "from_the_nearest_Mo_site_A": 0.09, "Bader_charge_e": -0.18}, "Mo_atom_farthest_off_a_site": {"height_A": 0.47, "neighbours_A": {"Mo": [2.38, 2.49, 2.55, 2.68, 2.68, 2.85, 2.95, 2.96, 2.97, 3.09, 3.11]}, "next_atom_beyond_those_A": 3.69, "Voronoi_volume_A3": 15.3, "from_the_nearest_Mo_site_A": 1.42}, "W_to_that_A": 4.22, "host_atoms_well_off_their_sites": 2, "over_the_lowest_form_eV": {"r²SCAN": 0.01}}, {"form": "C", "W": {"height_A": 0.11, "neighbours_A": {"Mo": [2.61, 2.64, 2.66, 2.66, 2.68, 2.69, 2.73, 2.96, 2.97, 2.99, 3.02, 3.24]}, "next_atom_beyond_those_A": 4.26, "Voronoi_volume_A3": 15.4, "from_the_nearest_Mo_site_A": 0.05, "Bader_charge_e": -0.26}, "Mo_atom_farthest_off_a_site": {"height_A": 0.48, "neighbours_A": {"Mo": [2.38, 2.49, 2.55, 2.68, 2.68, 2.85, 2.95, 2.97, 3.09, 3.1], "W": [2.96]}, "next_atom_beyond_those_A": 3.68, "Voronoi_volume_A3": 15.3, "from_the_nearest_Mo_site_A": 1.42}, "W_to_that_A": 2.96, "host_atoms_well_off_their_sites": 2, "over_the_lowest_form_eV": {"r²SCAN": 0.04}}, {"form": "D", "W": {"height_A": 1.21, "neighbours_A": {"Mo": [2.48, 2.53, 2.56, 2.66, 2.66, 2.67, 2.68, 2.97, 3.13, 3.13, 3.17]}, "next_atom_beyond_those_A": 3.73, "Voronoi_volume_A3": 15.1, "from_the_nearest_Mo_site_A": 1.23, "Bader_charge_e": -0.28}, "Mo_atom_farthest_off_a_site": {"height_A": 0.45, "neighbours_A": {"Mo": [2.38, 2.49, 2.67, 2.67, 2.81, 2.93, 2.98, 2.98, 3.12, 3.13], "W": [2.56]}, "next_atom_beyond_those_A": 3.71, "Voronoi_volume_A3": 15.3, "from_the_nearest_Mo_site_A": 1.46}, "W_to_that_A": 2.56, "host_atoms_well_off_their_sites": 1, "over_the_lowest_form_eV": {"r²SCAN": 0.18}}, {"form": "E", "W": {"height_A": 0.08, "neighbours_A": {"Mo": [2.45, 2.56, 2.56, 2.58, 2.71, 2.75, 2.77]}, "next_atom_beyond_those_A": 3.22, "Voronoi_volume_A3": 16.0, "from_the_nearest_Mo_site_A": 1.22, "Bader_charge_e": -0.08}, "Mo_atom_farthest_off_a_site": {"height_A": 0.06, "neighbours_A": {"W": [2.45], "Mo": [2.53, 2.55, 2.55, 2.69, 2.74, 2.79]}, "next_atom_beyond_those_A": 3.22, "Voronoi_volume_A3": 15.9, "from_the_nearest_Mo_site_A": 1.28}, "W_to_that_A": 2.45, "host_atoms_well_off_their_sites": 1, "over_the_lowest_form_eV": {"r²SCAN": 0.4}}, {"form": "F", "W": {"height_A": 1.08, "neighbours_A": {"Mo": [2.32, 2.54, 2.56, 2.57, 2.64, 2.64]}, "next_atom_beyond_those_A": 2.97, "Voronoi_volume_A3": 15.2, "from_the_nearest_Mo_site_A": 1.4, "Bader_charge_e": -0.16}, "host_atoms_well_off_their_sites": 1, "over_the_lowest_form_eV": {"r²SCAN": 0.83}}], "lowest_form_over_the_lowest_state_of_W_here_eV": {"r²SCAN": 1.61, "PBEsol": 1.56, "RPBE": 1.49}, "main_hops": [{"hop": 1, "between_forms": ["E", "F"], "atoms_that_move_A": [["Mo", 1.71], ["W", 1.71]], "W_at_the_top": {"height_A": 0.9, "neighbours_A": {"Mo": [2.29, 2.43, 2.57, 2.74, 2.83, 2.84, 2.87, 2.89, 2.91]}, "next_atom_beyond_those_A": 3.37, "Voronoi_volume_A3": 15.6, "Bader_charge_e": -0.15}, "top_over_its_two_ends_eV": {"r²SCAN": [0.61, 0.17]}, "top_over_the_lowest_form_eV": {"r²SCAN": 1.0}}, {"hop": 2, "between_forms": ["one that isn't listed", "one that isn't listed"], "atoms_that_move_A": [["Mo", 1.38], ["Mo", 1.32]], "Mo_at_the_top": {"height_A": 1.25, "neighbours_A": {"Mo": [2.41, 2.6, 2.7, 2.7, 2.83, 2.84, 3.04, 3.04, 3.15, 3.25], "W": [2.7]}, "next_atom_beyond_those_A": 3.64, "Voronoi_volume_A3": 16.1, "Bader_charge_e": -0.11}, "top_over_the_lowest_form_eV": {"r²SCAN": 1.04}}, {"hop": 3, "between_forms": ["D", "F"], "atoms_that_move_A": [["Mo", 1.36], ["W", 1.27]], "W_at_the_top": {"height_A": 1.13, "neighbours_A": {"Mo": [2.39, 2.5, 2.58, 2.59, 2.62, 2.68, 2.85, 2.86]}, "next_atom_beyond_those_A": 3.2, "Voronoi_volume_A3": 15.3, "Bader_charge_e": -0.2}, "top_over_its_two_ends_eV": {"r²SCAN": [0.93, 0.28]}, "top_over_the_lowest_form_eV": {"r²SCAN": 1.11}}], "lowest_route_along_[1-10]": {"hops_in_a_repeat": 4, "repeat_A": {"[1-10]": 4.46, "[22-1]": 0.0}, "highest_hop": 1, "migration_barrier_eV": {"r²SCAN": 1.0, "PBEsol": 1.02, "RPBE": 0.98}}, "lowest_route_along_[22-1]": {"hops_in_a_repeat": 6, "repeat_A": {"[1-10]": 2.23, "[22-1]": 4.73}, "highest_hop": 3, "migration_barrier_eV": {"r²SCAN": 1.11, "PBEsol": 1.1, "RPBE": 1.07}}}], "result": {"in the perfect crystal": {"carried_in_r²SCAN_by": "W in place of Mo, with one Mo vacancy", "activation_energy_eV": {"r²SCAN": 4.71, "PBEsol": 4.47, "RPBE": 4.21}}, "along [1-10]": {"carried_in_r²SCAN_by": "W as an interstitial, or on a site beside an interstitial Mo atom", "activation_energy_eV": {"r²SCAN": 2.61, "PBEsol": 2.58, "RPBE": 2.47}}, "along [22-1]": {"carried_in_r²SCAN_by": "W as an interstitial, or on a site beside an interstitial Mo atom", "activation_energy_eV": {"r²SCAN": 2.72, "PBEsol": 2.66, "RPBE": 2.57}}, "segregation_energy_eV_negative_if_bound": {"r²SCAN": 0.0, "PBEsol": 0.0, "RPBE": 0.0}, "easiest_top_over_the_lowest_state_in_the_perfect_crystal_eV": {"r²SCAN": 2.61, "PBEsol": 2.57, "RPBE": 2.47}, "easiest_direction_less_the_perfect_crystal_eV": {"r²SCAN": -2.1, "PBEsol": -1.89, "RPBE": -1.74}, "agreement": "The methods agree on the sign. In r²SCAN, PBEsol and RPBE the activation energy is lower along the boundary. They span 0.36 eV, or 17% of the largest.", "with_the_segregation_energy_counted": {"about": "That difference plus the segregation energy is the change in the activation energy of the flux of W, while it's dilute and in equilibrium with the perfect crystal. A strongly bound one soon fills its sites, and then gains less.", "easiest_direction_less_the_perfect_crystal_eV": {"r²SCAN": -2.1, "PBEsol": -1.9, "RPBE": -1.74}, "agreement": "The methods agree on the sign. In r²SCAN, PBEsol and RPBE that flux has a lower activation energy along the boundary. They span 0.36 eV, or 17% of the largest."}, "log10_rates": {"about": "The common logarithm of (kT/h) exp(−E/kT), per second, with that activation energy as E. The prefactor is assumed, and entropies and correlation are left out, so it may be off by a few powers of ten.", "at_100_C": {"easiest direction": {"r²SCAN": -22.4, "PBEsol": -22.0, "RPBE": -20.5, "spread": 1.9}, "perfect crystal": {"r²SCAN": -50.7, "PBEsol": -47.5, "RPBE": -44.0, "spread": 6.7}}, "at_400_C": {"easiest direction": {"r²SCAN": -6.4, "PBEsol": -6.2, "RPBE": -5.3, "spread": 1.1}, "perfect crystal": {"r²SCAN": -22.1, "PBEsol": -20.3, "RPBE": -18.4, "spread": 3.7}}}}, "structures": {"of": "W as an interstitial, or on a site beside an interstitial Mo atom, at the boundary, relaxed in r²SCAN", "cell_A": [[8.9117, 0.0, 0.0], [0.0, 9.4523, 0.0], [0.0, 0.0, 27.2938]], "boundary_at_z_A": 13.65, "symbols": "Mo Mo Mo Mo Mo Mo Mo Mo Mo Mo Mo Mo Mo Mo Mo Mo Mo Mo Mo Mo Mo Mo Mo Mo Mo Mo Mo Mo Mo Mo Mo Mo Mo Mo Mo Mo Mo Mo Mo Mo Mo Mo Mo Mo Mo Mo Mo Mo Mo Mo Mo Mo Mo Mo Mo Mo Mo Mo Mo Mo Mo Mo Mo Mo Mo Mo Mo Mo Mo Mo Mo Mo Mo Mo Mo Mo Mo Mo Mo Mo Mo Mo Mo Mo Mo Mo Mo Mo Mo Mo Mo Mo Mo Mo Mo Mo Mo Mo Mo Mo Mo Mo Mo Mo Mo Mo Mo Mo Mo Mo Mo Mo Mo Mo Mo Mo Mo Mo Mo Mo Mo Mo Mo Mo Mo Mo Mo Mo Mo Mo Mo Mo Mo Mo Mo Mo Mo Mo Mo Mo Mo Mo Mo Mo W", "lowest_form_A": [[1.11, 3.7, 0.08], [1.11, 1.07, 0.3], [-1.11, 3.19, 1.47], [3.34, 0.53, 25.36], [-1.11, 3.08, 26.03], [5.57, 3.7, 0.08], [5.57, 1.07, 0.3], [3.34, 3.19, 1.47], [7.8, 0.53, 25.36], [3.34, 3.08, 26.03], [3.34, 8.43, 0.08], [3.34, 5.8, 0.3], [1.11, 7.92, 1.47], [5.57, 5.26, 25.36], [1.11, 7.8, 26.03], [7.8, 8.43, 0.08], [7.8, 5.8, 0.3], [5.57, 7.92, 1.47], [10.03, 5.26, 25.36], [5.57, 7.8, 26.03], [3.34, 0.63, 2.08], [1.12, 2.67, 2.84], [1.12, 0.07, 3.54], [3.34, 2.14, 4.32], [1.12, 4.28, 5.02], [1.12, 1.65, 5.76], [-1.12, 3.76, 6.49], [3.34, 1.12, 7.28], [1.11, 3.22, 7.94], [1.11, 0.64, 8.69], [-1.13, 2.72, 9.45], [3.38, 0.1, 10.22], [1.11, 2.32, 10.98], [-1.25, 4.2, 11.64], [3.35, 1.67, 12.38], [1.11, 0.89, 13.75], [1.11, 3.45, 14.31], [3.35, 1.46, 15.14], [-1.13, 4.05, 15.79], [1.11, 1.98, 16.58], [1.11, 4.6, 17.3], [-1.12, 2.53, 18.04], [1.11, 0.43, 18.76], [1.11, 3.06, 19.51], [3.34, 0.95, 20.22], [-1.12, 3.6, 21.0], [1.11, 1.49, 21.71], [1.11, 4.12, 22.46], [3.34, 2.0, 23.17], [-1.11, 4.67, 23.95], [1.12, 2.54, 24.67], [7.8, 0.63, 2.08], [5.57, 2.67, 2.84], [5.57, 0.07, 3.54], [7.8, 2.14, 4.32], [5.57, 4.28, 5.02], [5.57, 1.65, 5.79], [3.34, 3.76, 6.49], [7.79, 1.12, 7.28], [5.57, 3.23, 7.98], [5.57, 0.6, 8.74], [3.35, 2.72, 9.45], [7.76, 0.1, 10.22], [5.57, 2.17, 10.97], [3.47, 4.2, 11.64], [7.78, 1.67, 12.38], [5.57, 1.04, 13.73], [5.57, 3.64, 14.0], [7.78, 1.46, 15.15], [3.36, 4.06, 15.79], [5.57, 2.02, 16.55], [5.57, 4.62, 17.26], [3.34, 2.53, 18.04], [5.57, 0.43, 18.76], [5.57, 3.06, 19.5], [7.8, 0.95, 20.22], [3.34, 3.6, 21.0], [5.57, 1.49, 21.71], [5.57, 4.12, 22.46], [7.8, 2.0, 23.17], [3.34, 4.67, 23.95], [5.57, 2.55, 24.66], [5.57, 5.36, 2.07], [3.34, 7.4, 2.85], [3.34, 4.8, 3.54], [5.57, 6.87, 4.33], [3.34, 9.0, 5.03], [3.34, 6.38, 5.79], [1.11, 8.48, 6.51], [5.57, 5.86, 7.28], [3.34, 7.96, 8.01], [3.37, 5.35, 8.73], [1.11, 7.44, 9.49], [5.57, 4.82, 10.21], [3.28, 6.93, 11.05], [1.11, 9.19, 11.44], [5.57, 6.39, 12.38], [3.37, 5.71, 13.75], [3.49, 8.34, 14.11], [5.58, 6.21, 15.15], [1.11, 8.78, 15.85], [1.11, 4.78, 10.0], [3.35, 9.34, 17.26], [1.11, 7.26, 18.06], [3.34, 5.14, 18.75], [3.34, 7.78, 19.51], [5.57, 5.68, 20.22], [1.11, 8.32, 21.01], [3.34, 6.22, 21.71], [3.34, 8.84, 22.46], [5.57, 6.73, 23.17], [1.12, 9.39, 23.95], [3.34, 7.27, 24.66], [10.03, 5.36, 2.07], [7.8, 7.4, 2.85], [7.8, 4.8, 3.54], [10.03, 6.87, 4.32], [7.8, 9.0, 5.03], [7.79, 6.38, 5.79], [5.57, 8.48, 6.51], [10.02, 5.87, 7.24], [7.8, 7.96, 8.01], [7.77, 5.35, 8.73], [5.57, 7.45, 9.49], [10.02, 5.11, 12.44], [7.86, 6.93, 11.04], [5.57, 8.95, 11.69], [10.02, 7.56, 13.16], [7.77, 5.71, 13.75], [7.63, 8.35, 14.08], [10.02, 6.15, 15.22], [5.57, 8.8, 15.82], [7.79, 6.73, 16.57], [7.78, 9.33, 17.26], [5.57, 7.27, 18.05], [7.79, 5.14, 18.75], [7.8, 7.78, 19.51], [10.02, 5.68, 20.23], [5.57, 8.33, 21.0], [7.8, 6.22, 21.71], [7.8, 8.84, 22.46], [10.02, 6.73, 23.17], [5.57, 9.4, 23.95], [7.8, 7.27, 24.66], [3.35, 6.74, 16.56]], "top_of_the_easiest_route_A": [[1.11, 3.7, 0.08], [1.11, 1.07, 0.3], [-1.11, 3.19, 1.47], [3.34, 0.53, 25.36], [-1.11, 3.08, 26.03], [5.57, 3.7, 0.08], [5.57, 1.07, 0.3], [3.34, 3.19, 1.47], [7.8, 0.53, 25.36], [3.34, 3.08, 26.03], [3.34, 8.43, 0.08], [3.34, 5.8, 0.3], [1.11, 7.92, 1.47], [5.57, 5.26, 25.36], [1.11, 7.8, 26.03], [7.8, 8.43, 0.08], [7.8, 5.8, 0.3], [5.57, 7.92, 1.47], [10.03, 5.26, 25.36], [5.57, 7.8, 26.03], [3.33, 0.63, 2.07], [1.09, 2.66, 2.85], [1.08, 0.06, 3.53], [3.3, 2.13, 4.32], [1.07, 4.26, 5.02], [1.06, 1.63, 5.78], [-1.17, 3.74, 6.5], [3.27, 1.11, 7.25], [1.04, 3.2, 7.98], [1.02, 0.59, 8.72], [-1.2, 2.7, 9.46], [3.25, 0.09, 10.14], [1.01, 2.2, 10.96], [-1.21, 4.2, 11.68], [3.26, 1.73, 12.36], [1.08, 1.06, 13.72], [1.16, 3.67, 14.04], [3.4, 1.54, 15.14], [-1.02, 4.08, 15.76], [1.2, 2.05, 16.54], [1.19, 4.64, 17.24], [-1.03, 2.57, 18.03], [1.19, 0.46, 18.76], [1.18, 3.08, 19.5], [3.4, 0.98, 20.24], [-1.06, 3.62, 21.0], [1.16, 1.51, 21.71], [1.15, 4.13, 22.45], [3.37, 2.01, 23.18], [-1.09, 4.67, 23.95], [1.13, 2.55, 24.67], [7.78, 0.63, 2.07], [5.55, 2.66, 2.84], [5.54, 0.06, 3.53], [7.76, 2.13, 4.32], [5.53, 4.26, 5.02], [5.52, 1.63, 5.78], [3.28, 3.74, 6.49], [7.72, 1.1, 7.26], [5.5, 3.21, 7.99], [5.49, 0.59, 8.72], [3.26, 2.7, 9.45], [7.65, 0.07, 10.2], [5.47, 2.18, 10.97], [3.28, 4.23, 11.68], [7.68, 1.65, 12.37], [5.52, 0.99, 13.74], [5.57, 3.63, 13.96], [7.85, 1.55, 15.12], [3.41, 4.08, 15.73], [5.65, 2.05, 16.55], [5.66, 4.62, 17.26], [3.41, 2.57, 18.04], [5.65, 0.46, 18.78], [5.64, 3.07, 19.51], [7.86, 0.98, 20.23], [3.39, 3.62, 21.0], [5.62, 1.51, 21.71], [5.61, 4.13, 22.46], [7.83, 2.01, 23.17], [3.36, 4.67, 23.95], [5.58, 2.55, 24.66], [5.55, 5.35, 2.07], [3.32, 7.39, 2.84], [3.32, 4.79, 3.54], [5.53, 6.86, 4.32], [3.3, 8.98, 5.01], [3.29, 6.35, 5.77], [1.05, 8.46, 6.48], [5.5, 5.82, 7.28], [3.27, 7.94, 7.95], [3.27, 5.29, 8.71], [1.01, 7.41, 9.4], [5.49, 4.77, 10.25], [3.24, 6.82, 10.82], [0.81, 8.96, 11.55], [5.5, 6.4, 12.38], [3.34, 5.81, 13.71], [3.85, 8.28, 14.8], [5.68, 6.16, 15.19], [1.21, 8.84, 15.79], [3.43, 6.68, 16.68], [3.42, 9.41, 17.37], [1.19, 7.3, 18.06], [3.41, 5.15, 18.76], [3.4, 7.8, 19.53], [5.63, 5.69, 20.23], [1.17, 8.34, 21.01], [3.38, 6.23, 21.72], [3.38, 8.86, 22.46], [5.6, 6.74, 23.17], [1.13, 9.4, 23.96], [3.35, 7.28, 24.67], [10.01, 5.35, 2.07], [7.78, 7.39, 2.84], [7.77, 4.79, 3.54], [9.99, 6.86, 4.32], [7.75, 8.98, 5.01], [7.74, 6.35, 5.78], [5.51, 8.46, 6.49], [9.96, 5.81, 7.27], [7.72, 7.93, 7.97], [7.71, 5.3, 8.74], [5.48, 7.42, 9.44], [9.93, 4.75, 10.22], [7.68, 6.87, 10.96], [5.46, 8.94, 11.64], [9.93, 6.3, 12.31], [7.79, 5.75, 13.72], [7.87, 8.36, 13.97], [10.1, 6.28, 15.12], [5.86, 8.85, 15.94], [7.91, 6.75, 16.55], [7.94, 9.39, 17.28], [5.68, 7.27, 18.09], [7.88, 5.17, 18.74], [7.87, 7.8, 19.52], [10.08, 5.69, 20.22], [5.63, 8.34, 21.02], [7.84, 6.23, 21.71], [7.83, 8.86, 22.46], [10.05, 6.74, 23.17], [5.59, 9.4, 23.96], [7.81, 7.28, 24.67], [2.88, -0.96, 12.74]]}, "run_times": ["search for forms and paths on the learned potential PET-MAD, 22 runs (127 to 145 atoms): 3 to 3,818 s each on 8 vCPUs (AMD EPYC, Intel Xeon).", "search for forms and paths on the learned potential PET-MAD, 2 runs (143 to 145 atoms): 2,410 to 5,445 s each on 16 vCPUs (AMD EPYC).", "r²SCAN relaxations of forms, paths and saddles in the DFT code, in which at least one calculation stopped for want of memory, 34 runs: 375 to 6,333 s each on 8 vCPUs (AMD EPYC, AMD EPYC 9755, Intel Xeon, Intel Xeon 6975P-C).", "r²SCAN relaxations of forms, paths and saddles in the DFT code, 34 runs (143 to 145 atoms): 316 to 2,672 s each on 16 vCPUs (AMD EPYC, AMD EPYC 9755, Intel Xeon, Intel Xeon 6975P-C).", "r²SCAN relaxations of forms, paths and saddles in the DFT code, 82 runs (127 to 145 atoms): 302 to 5,251 s each on 8 vCPUs (AMD EPYC, AMD EPYC 9755, Intel Xeon).", "r²SCAN single point, with a search for lower electronic states, in the DFT code, 5 runs (128 to 144 atoms): 265 to 1,622 s each on 16 vCPUs (AMD EPYC, AMD EPYC 9755, Intel Xeon).", "PBEsol stresses of the perfect crystal, for its lattice, in the DFT code (1 atoms): 5 s on 16 vCPUs (AMD EPYC).", "PBEsol single point, with a search for lower electronic states, in the DFT code, 15 runs (127 to 145 atoms): 22 to 30 s each on one H100.", "RPBE stresses of the perfect crystal, for its lattice, in the DFT code (1 atoms): 4 s on 16 vCPUs (AMD EPYC).", "RPBE single point, with a search for lower electronic states, in the DFT code, 15 runs (127 to 145 atoms): 16 to 33 s each on one H100.", "r²SCAN single point, with a search for lower electronic states, in the DFT code, 18 runs (127 to 145 atoms): 32 to 67 s each on one H100.", "r²SCAN single point, with a search for lower electronic states, in the DFT code (144 atoms): 53 s on one H200.", "PBEsol single point, with a search for lower electronic states, in the DFT code (128 atoms): 200 s on 16 vCPUs (AMD EPYC).", "RPBE single point, with a search for lower electronic states, in the DFT code (128 atoms): 136 s on 16 vCPUs (AMD EPYC)."]}